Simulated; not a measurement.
{"formula": "BaMg3(P2O7)2", "space_group": "P2_1/c", "property": "orbital make-up of the electronic states", "method": {"name": "r²SCAN, with Löwdin's projections of the states", "program": "our DFT code", "known_error": "In our tests on 61 crystals, our DFT code and VASP agreed within 0.05 eV on a centre and 1 point on a share nine times in ten, but another choice of orbitals often changes a share by 10 to 60% of itself, and typically moves a centre by 0.1 eV, or by 0.3 for an early metal's d and 0.7 for a metal's p."}, "notes": ["Our DFT code projects the states on free atoms' orbitals, made orthogonal by Löwdin's method, and our own script averages over energy, so counts and shares are approximate.", "A shell's centre is the mean energy of the middle 80% of its filled states, over all its element's atoms, and its marks are the means around their 10% and 90% points. Its count includes its share of the bonds, so a formally empty shell has one too.", "What a shell has below the lowest energy that is counted, as in the 2s bands of N, O and F, is left out, so its count can be short.", "Energies are from the valence-band top, and states are counted down to −12 eV, or −17 for Ba 5p. A shell may have gaps between its marks, so its centre is a mean and needn't be a level. Weight in a distant band can pull a mark far out, and the centre too.", "The shares of the highest filled and the lowest empty state are means over any states that are degenerate with them. Those within 0.3 eV can differ, since a flatter band nearby can outweigh that state.", "The empty d shell of Ba is projected on for the shares, and not for the counts.", "The d shell of Ba is wide enough to take in part of the neighbours' states, so its weight in the filled states can be too high.", "These states are calculated without spin–orbit coupling, which would split Ba 5p.", "The remaining notes are on the crystal's structure and ground state.", "The gap in r²SCAN is typically 20 to 30% too narrow, by our tests."], "caution": "Some of these results are doubtful; see the notes after them.", "values": {"filled_shells": {"Ba 5p": {"electrons_per_atom": 5.9, "centre_eV": -9.88, "lower_mark_eV": -10.1, "upper_mark_eV": -8.1}, "P 3p": {"electrons_per_atom": 1.1, "centre_eV": -5.11, "lower_mark_eV": -8.6, "upper_mark_eV": -2.4}, "O 2p": {"electrons_per_atom": 5.1, "centre_eV": -2.71, "lower_mark_eV": -6.3, "upper_mark_eV": -0.5}}, "shares_within_0.3_eV_of_the_valence_band_top_percent": {"O 2p": 98, "the rest": 1}, "shares_within_0.3_eV_of_the_conduction_band_bottom_percent": {"Ba 5d": 10, "O 2p": 3, "P 3p": 1, "the rest": 86}, "shares_of_the_highest_filled_state_percent": {"O 2p": 98, "the rest": 1}, "shares_of_the_lowest_empty_state_percent": {"Ba 5d": 8, "O 2p": 2, "P 3p": 1, "the rest": 90}}, "structure": {"cell": {"a": 7.595, "b": 7.795, "c": 9.628, "beta": 112.9}, "sites": [["Ba", "2a", 0, 0, 0], ["Mg", "2b", 0.5, 0, 0], ["Mg", "4e", 0.3173, 0.1233, 0.4734], ["P", "4e", 0.1107, 0.0511, 0.6984], ["P", "4e", 0.3968, 0.7023, 0.1955], ["O", "4e", 0.091, 0.5145, 0.814], ["O", "4e", 0.1332, 0.1686, 0.5823], ["O", "4e", 0.1882, 0.635, 0.1763], ["O", "4e", 0.2374, 0.1121, 0.8595], ["O", "4e", 0.3601, 0.6274, 0.615], ["O", "4e", 0.4764, 0.5748, 0.1145], ["O", "4e", 0.4961, 0.2069, 0.1343]], "relaxed_in": "r²SCAN", "starting_structure": "a guess, made by putting other elements into another crystal's structure, and relaxing or resizing it with learned potentials"}, "ground_state": {"method": "r²SCAN", "program": "our DFT code", "energy_above_hull_meV_per_atom": 0, "magnetic_order": "none"}, "notes_on_the_results": {"notes": ["The highest energy at which Ba 5p holds most of the states is −9.81 eV, and the next band begins 0.05 eV above that.", "The rest of the states lies in shells that aren't named, such as most elements' outer s, or in no orbital, as between the atoms. At the conduction-band bottom it is so large that the named shells are a poor description. Most metals' empty p shells aren't projected on, so their neighbours' counts and shares take in part of that weight."]}, "run_times": {"this_property": ["Our DFT code, r²SCAN single point with density of states, 2 runs (44 atoms, 48 k-points, 392-point k-mesh for the density of states): 1.7 min each on 16 vCPUs (AMD EPYC).", "Of these, the runs added for the analysis of the shells (methods run: r²SCAN) used 27 vCPU-minutes.", "Of these, the runs added for the analysis of the band edges (methods run: r²SCAN) used 27 vCPU-minutes.", "A calculation may also rest on runs that weren't added for it."]}}